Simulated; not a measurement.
{"property": "nucleation of a metal on a surface: a small cluster, flat against heaped", "metal": "Bi", "atoms": 6, "substrate": "Pt(111)", "series": ["Bi clusters on Pt(111), by the number of atoms", "Clusters of 6 atoms on Pt(111), by the metal", "Clusters of 6 Bi atoms, by the substrate"], "slab": "The slab was cut from the bulk crystal, and its lowest 32 atoms are held. Its cell has 64 atoms.", "method": "Plane-wave PAW DFT, with a dipole correction, a 3×3 k-mesh and 0.15 eV of Gaussian smearing, from which the energies are extrapolated to none. r²SCAN+rVV10 (cutoff 570 eV) chose the structures. RPBE (420 eV) and PBEsol (420 eV) relaxed those again wherever they give a value, with no wider search. Each of these has its own lattice constant. In the DFT code each final energy had a search for lower electronic states with collinear spins, which doesn't try every magnetic order. There is no spin–orbit, zero-point or thermal term, and no vibrations were calculated. The free atom is in each method's lowest state, which needn't be the real atom's.", "search": "The learned potentials PET-MAD-S v1.6.0 and PET-OMat-S v1.0.0 (with D3) relaxed 216 random, grown and altered starts, and any that split or came within 4.3 Å of its periodic image was dropped. r²SCAN+rVV10 at 450 eV on a 2×2 k-mesh shifted off Γ began to relax 4 of their low structures, and went on with 3, of which 1 had the full settings. A potential also chose some of the relaxations' steps, but every structure here ends on DFT's own forces (at most 0.06 eV/Å, or 0.08 in the other relaxed methods).", "definitions": "A cluster is heaped if an atom sits on top of others, or stands over 1.2 Å above one and clearly further from the slab, so an upright one counts. Any other is called flat, and can be tilted, puckered or even three-dimensional. Either may be a saddle. One under which a bond of the slab has parted counts apart, as reacted. Reactions, alloying and defects weren't searched for. But for their difference, the energies are of the lower of flat and heaped, and a positive binding is a gain.", "known_errors": "This method missed our own marks against measurements. In r²SCAN+rVV10, dimers' binding on metals had a median error of 47% (0.09 eV; always guessing the measured median gives 34%), too strong in 6 of 14, with the right sign in 10 of 11 changes over 0.1 eV. Lone atoms' binding, nearly all on metals, had a median error of 26% (0.53 eV; always guessing the measured median gives 15%), too strong in 21 of 26, with the right sign in 48 of 62 changes over 0.1 eV. Whether the flat cluster of six is the lower gave the observed wetting in 50 of 59 pairs, and wrongly said 'wets' in 9 and 'does not wet' in 0, while guessing that metals alone are wetted gets 50. No nitride, silica or passivated face was among these. A search of twice the effort from another seed, on 25 random pairs of this sort, ended over 0.1 eV lower for 8 of 129 structures and as much higher for 1 (by at most 1.2 eV, or 11% of that one's binding against free atoms). It found 6 forms that the first hadn't, and missed 3. With a denser mesh (and a metal one layer thicker) or a wider sheet, the binding per atom of 12 clusters of four against free atoms moved by at most 0.09 eV (2%). Heaped less flat moved by at most 0.11 eV (10% of its mean size), but for one case whose new search missed the lowest heap, by 2.0 eV.", "doubts": ["Some of these results are doubtful; see the notes after them."], "energies_eV": {"binding per atom, against lone adatoms": {"r²SCAN+rVV10": -0.59, "RPBE": -0.58, "PBEsol": -0.53}, "binding of the last atom, against a lone adatom": {"r²SCAN+rVV10": -1.2, "RPBE": -1.15, "PBEsol": -1.05}, "binding per atom, against free atoms": {"r²SCAN+rVV10": 4.03, "RPBE": 3.26, "PBEsol": 4.26}, "binding against two clusters, of 4 and 2 atoms": {"r²SCAN+rVV10": -1.65, "RPBE": -1.63, "PBEsol": -1.44}, "binding against two clusters, of 3 and 3 atoms": {"r²SCAN+rVV10": -1.41, "RPBE": -1.48, "PBEsol": -1.28}}, "agreement_on_the_sign": {"binding per atom, against lone adatoms": "all 3 methods agree"}, "forms_not_found": {"heaped": "Of the heaped structures that r²SCAN+rVV10 followed, 1 came too near its periodic image and 1 became flat."}, "structures_in_r²SCAN+rVV10": {"surface_cell_ang": [[11.1, 0.0], [5.55, 9.62]], "flat": {"shape": "planar", "raised_atoms": 0, "distances_between_neighbours_ang": [3.22, 3.22, 3.47, 3.48, 3.49, 3.5], "each_atom's_nearest_in_the_slab_ang": ["Pt 2.67, Pt 2.78, Pt 2.78", "Pt 2.64, Pt 2.74, Pt 2.74", "Pt 2.63, Pt 2.75, Pt 2.75", "Pt 2.63, Pt 2.75, Pt 2.76", "Pt 2.62, Pt 2.76, Pt 2.84", "Pt 2.62, Pt 2.76, Pt 2.83"], "heights_over_the_clean_slab's_highest_atom_but_H_ang": [2.33, 2.24, 2.26, 2.26, 2.26, 2.25], "largest_move_of_a_slab_atom_but_H_ang": 0.2, "bader_charge_e": 3.12, "atoms'_Hirshfeld_moments_muB": [0.0, 0.0, 0.0, 0.0, 0.0, 0.0], "moment_of_the_cell_muB": 6.1, "work_function_eV": 3.74, "binding_within_the_cluster_lifted_off_and_frozen_eV": 6.15, "binding_of_that_frozen_cluster_to_the_slab_eV": 18.02, "distance_to_its_periodic_image_ang": 4.7, "atoms_from_its_middle_ang": ["Bi 0.00 -1.75 0.06", "Bi 0.00 3.13 -0.03", "Bi -3.03 1.39 -0.01", "Bi 3.03 1.39 -0.01", "Bi 3.21 -2.07 -0.01", "Bi -3.20 -2.09 -0.02"], "nearest_slab_atoms_ang": ["Pt -4.23 -2.80 -2.32", "Pt 4.23 -2.80 -2.31", "Pt 4.23 2.13 -2.22", "Pt -4.23 2.13 -2.23", "Pt 0.00 4.52 -2.26", "Pt 0.00 -0.29 -2.17", "Pt -1.41 2.07 -2.12", "Pt 1.42 2.08 -2.12", "Pt -2.80 -0.35 -2.12", "Pt 2.80 -0.35 -2.13", "Pt 1.41 -2.81 -2.08", "Pt -1.41 -2.81 -2.08"]}}, "lone_adatom": {"binding_against_the_free_atom_eV": {"r²SCAN+rVV10": 4.62, "RPBE": 3.85, "PBEsol": 4.79}, "in_r²SCAN+rVV10": {"each_atom's_nearest_in_the_slab_ang": ["Pt 2.65, Pt 2.65, Pt 2.65"], "heights_over_the_clean_slab's_highest_atom_but_H_ang": [2.13], "largest_move_of_a_slab_atom_but_H_ang": 0.13, "bader_charge_e": 0.79, "atoms'_Hirshfeld_moments_muB": [0.0], "moment_of_the_cell_muB": 0.0, "work_function_eV": 5.06}}, "free_atom's_unpaired_electrons": {"r²SCAN+rVV10": 3.0, "RPBE": 3.0, "PBEsol": 3.0}, "clean_slab_in_r²SCAN+rVV10": {"work_function_eV": 5.83}, "other_runs": "Those of the lone adatom, the clean slab and the other references are in this pair's record of two atoms, and each smaller cluster's in its own.", "notes_on_the_results": {"doubts": ["With 3, 5 and 6 Bi a learned potential gave a lower structure that came too near its periodic image, such as an endless chain, so a larger cell may hold a lower and longer shape.", "The program questioned the state or energy of the lone adatom in r²SCAN+rVV10 (unconfirmed_nonmagnetic_state), the heaped cluster of 5 in r²SCAN+rVV10 (unconfirmed_nonmagnetic_state) and the clean slab in r²SCAN+rVV10 (unconfirmed_nonmagnetic_state)."]}, "run_times": ["search for a cluster's structures on the learned potential PET-MAD-S v1.6.0 (70 atoms): 439 s on 8 vCPUs (Intel Xeon).", "search for a cluster's structures on the learned potential PET-OMat-S v1.0.0 (70 atoms): 300 s on 8 vCPUs (Intel Xeon).", "r²SCAN+rVV10 points of a first look at a cluster (first steps chosen on PET-MAD-S v1.6.0, corrected to them), in the DFT code, 2 runs (70 atoms): 17 to 18 s each on one H100.", "r²SCAN+rVV10 points of a first look at a cluster (first steps chosen on PET-OMat-S v1.0.0, corrected to them), in the DFT code, 2 runs (70 atoms): 17 to 21 s each on one H100.", "r²SCAN+rVV10 points that relax a cluster (first steps chosen on PET-OMat-S v1.0.0, corrected to them), in the DFT code (70 atoms): 30 s on one H100.", "r²SCAN+rVV10 points that relax a cluster (first steps chosen on PET-MAD-S v1.6.0, corrected to them), in the DFT code (70 atoms): 47 s on one H100.", "r²SCAN+rVV10 points that relax a cluster, with the search for lower states (first steps chosen on PET-MAD-S v1.6.0, corrected to them), in the DFT code (70 atoms): 85 s on one H100.", "RPBE points that relax a cluster, with the search for lower states (first steps chosen on PET-MAD-S v1.6.0, corrected to them), in the DFT code (70 atoms): 31 s on one H100.", "PBEsol points that relax a cluster, with the search for lower states (first steps chosen on PET-MAD-S v1.6.0, corrected to them), in the DFT code (70 atoms): 30 s on one H100.", "r²SCAN+rVV10 single points of a cluster lifted off its slab, with the search for lower states, in the DFT code (6 atoms): 14 s on one H100."]}